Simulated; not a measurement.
{"property": "nucleation of a metal on a surface: a small cluster, flat against heaped", "metal": "In", "atoms": 3, "substrate": "α-cristobalite SiO₂(101) with 2.4 OSiMe₃ and 2.4 OH per nm²", "series": ["In clusters on α-cristobalite SiO₂(101) with 2.4 OSiMe₃ and 2.4 OH per nm², by the number of atoms", "Clusters of 3 atoms on α-cristobalite SiO₂(101) with 2.4 OSiMe₃ and 2.4 OH per nm², by the metal", "Clusters of 3 In atoms, by the substrate"], "slab": "The slab was cut from the bulk crystal, with two sheets of tetrahedra. Its lowest layers are held at the bulk's places, and their cut bonds are capped with H. Its top was annealed with the learned potential PET-MAD-S 1.6, and r²SCAN+rVV10 then chose among several forms. SiMe₃ took the place of H in half of the silanols. Its cell has 160 atoms. The groups are crowded, and this is one of several ways to place them.", "method": "Plane-wave PAW DFT, with a dipole correction, a 2×2 k-mesh and 0.03 eV of Gaussian smearing, from which the energies are extrapolated to none. r²SCAN+rVV10 (cutoff 570 eV) chose the structures. PBEsol (510 eV) and rev-vdW-DF2 (510 eV) relaxed those again wherever they give a value, with no wider search. All are on r²SCAN+rVV10's lattice. In the DFT code each final energy had a search for lower electronic states with collinear spins, which doesn't try every magnetic order. There is no spin–orbit, zero-point or thermal term, and no vibrations were calculated. The free atom is in each method's lowest state, which needn't be the real atom's.", "search": "The learned potentials PET-MAD-S v1.6.0 and PET-OMat-S v1.0.0 (with D3) and a third one relaxed 454 random, grown and altered starts, some of them as deep as the lone adatom, and any that split or came within 4.3 Å of its periodic image was dropped. r²SCAN+rVV10 at 450 eV on a 1×1 k-mesh shifted off Γ began to relax 29 of their low structures, and went on with 8, of which 2 had the full settings. A potential also chose some of the relaxations' steps, but every structure here ends on DFT's own forces (at most 0.06 eV/Å, or 0.08 in the other relaxed methods).", "definitions": "A cluster is heaped if an atom sits on top of others, or stands over 1.2 Å above one and clearly further from the slab, so an upright one counts. Any other is called flat, and can be tilted, puckered or even three-dimensional. Either may be a saddle. One under which a bond of the slab has parted counts apart, as reacted. Reactions, alloying and defects weren't searched for. But for their difference, the energies are of the lower of flat and heaped, and a positive binding is a gain.", "known_errors": "This method missed our own marks against measurements. In r²SCAN+rVV10, dimers' binding on metals had a median error of 47% (0.09 eV; always guessing the measured median gives 34%), too strong in 6 of 14, with the right sign in 10 of 11 changes over 0.1 eV. Lone atoms' binding, nearly all on metals, had a median error of 26% (0.53 eV; always guessing the measured median gives 15%), too strong in 21 of 26, with the right sign in 48 of 62 changes over 0.1 eV. Whether the flat cluster of six is the lower gave the observed wetting in 50 of 59 pairs, and wrongly said 'wets' in 9 and 'does not wet' in 0, while guessing that metals alone are wetted gets 50. No nitride, silica or passivated face was among these. A search of twice the effort from another seed, on 25 random pairs of this sort, ended over 0.1 eV lower for 8 of 129 structures and as much higher for 1 (by at most 1.2 eV, or 11% of that one's binding against free atoms). It found 6 forms that the first hadn't, and missed 3. With a denser mesh (and a metal one layer thicker) or a wider sheet, the binding per atom of 12 clusters of four against free atoms moved by at most 0.09 eV (2%). Heaped less flat moved by at most 0.11 eV (10% of its mean size), but for one case whose new search missed the lowest heap, by 2.0 eV.", "doubts": ["Some of these results are doubtful; see the notes after them."], "note": "Its flat form's atoms differ in height by 2.1 Å, so that form isn't a level layer. Its heaped form reaches 1.6 Å deeper than the flat one, into the surface or a hollow of it, and so isn't a mound on top.", "energies_eV": {"heaped less flat, for the whole cluster (positive if flat is lower)": {"r²SCAN+rVV10": -0.33, "PBEsol": -0.07, "rev-vdW-DF2": -0.26}, "binding per atom, against lone adatoms": {"r²SCAN+rVV10": 0.6, "PBEsol": 0.67, "rev-vdW-DF2": 0.6}, "binding of the last atom, against a lone adatom": {"r²SCAN+rVV10": 1.17, "PBEsol": 1.28, "rev-vdW-DF2": 1.12}, "binding per atom, against free atoms": {"r²SCAN+rVV10": 1.26, "PBEsol": 1.18, "rev-vdW-DF2": 1.16}}, "agreement_on_the_sign": {"heaped less flat, for the whole cluster (positive if flat is lower)": "all 3 methods agree", "binding per atom, against lone adatoms": "all 3 methods agree"}, "structures_in_r²SCAN+rVV10": {"surface_cell_ang": [[12.86, 0.0], [-2.05, 12.69]], "flat": {"shape": "planar", "raised_atoms": 0, "distances_between_neighbours_ang": [2.83, 2.97, 3.0], "each_atom's_nearest_in_the_slab_ang": ["H 2.96, H 2.98, H 3.15", "H 3.23", "H 3.30"], "heights_over_the_clean_slab's_highest_atom_but_H_ang": [0.37, 2.31, 2.46], "largest_move_of_a_slab_atom_but_H_ang": 0.08, "bader_charge_e": 0.1, "atoms'_Hirshfeld_moments_muB": [0.3, 0.3, 0.3], "moment_of_the_cell_muB": 1.0, "highest_filled_and_lowest_empty_level_on_the_mesh_from_the_vacuum_eV": [-3.93, -3.19], "binding_within_the_cluster_lifted_off_and_frozen_eV": 3.06, "binding_of_that_frozen_cluster_to_the_slab_eV": 0.4, "distance_to_its_periodic_image_ang": 10.8, "atoms_from_its_middle_ang": ["In -0.79 0.80 -1.34", "In 1.48 0.50 0.60", "In -0.69 -1.31 0.74"], "nearest_slab_atoms_ang": ["H 1.62 2.39 -2.01", "H -3.10 -0.96 -1.97", "H -0.34 -1.91 -2.87", "H -2.40 -2.58 -1.77", "H 1.51 3.62 -0.75", "H 3.57 1.00 -2.06", "H -1.01 3.92 -2.80", "H -3.73 -2.06 -0.73"]}, "heaped": {"shape": "planar", "raised_atoms": 1, "distances_between_neighbours_ang": [2.9, 2.95, 3.5], "each_atom's_nearest_in_the_slab_ang": ["O 2.79, H 2.94, H 3.20, H 3.20", "H 2.95, H 3.12, H 3.22, H 3.31, H 3.38, O 3.39", "H 3.45"], "heights_over_the_clean_slab's_highest_atom_but_H_ang": [-1.19, -0.64, 1.41], "largest_move_of_a_slab_atom_but_H_ang": 0.89, "bader_charge_e": 0.22, "atoms'_Hirshfeld_moments_muB": [0.6, 0.8, 1.1], "moment_of_the_cell_muB": 3.0, "highest_filled_and_lowest_empty_level_on_the_mesh_from_the_vacuum_eV": [-3.7, -3.0], "binding_within_the_cluster_lifted_off_and_frozen_eV": 3.16, "binding_of_that_frozen_cluster_to_the_slab_eV": 0.64, "distance_to_its_periodic_image_ang": 9.9, "atoms_from_its_middle_ang": ["In 1.42 -0.76 -1.05", "In -1.64 0.82 -0.50", "In 0.22 -0.06 1.55"], "nearest_slab_atoms_ang": ["O 0.35 0.61 -3.23", "H 3.34 -2.04 -2.88", "H -2.04 -2.08 -0.79", "H -2.09 3.88 -0.94", "H 0.80 -3.89 -0.84", "H 2.76 1.87 0.19", "H 0.07 1.53 -3.13", "H -4.23 -1.14 0.14", "H -1.27 -2.31 -2.36", "H 0.74 3.10 0.26"]}}, "lone_adatom": {"binding_against_the_free_atom_eV": {"r²SCAN+rVV10": 0.67, "PBEsol": 0.52, "rev-vdW-DF2": 0.56}, "in_r²SCAN+rVV10": {"each_atom's_nearest_in_the_slab_ang": ["H 2.57, O 2.63"], "heights_over_the_clean_slab's_highest_atom_but_H_ang": [-1.45], "largest_move_of_a_slab_atom_but_H_ang": 0.52, "bader_charge_e": 0.23, "atoms'_Hirshfeld_moments_muB": [0.6], "moment_of_the_cell_muB": 1.0, "highest_filled_and_lowest_empty_level_on_the_mesh_from_the_vacuum_eV": [-2.75, -1.45]}}, "free_atom's_unpaired_electrons": {"r²SCAN+rVV10": 1.0, "PBEsol": 1.0, "rev-vdW-DF2": 1.0, "HSE06+D3(BJ)": 1.0}, "clean_slab_in_r²SCAN+rVV10": {"band_edges_from_the_vacuum_on_a_2x2_mesh_through_Gamma_eV": [-6.86, -0.93]}, "other_runs": "Those of the lone adatom, the clean slab and the other references are in this pair's record of two atoms, and each smaller cluster's in its own.", "notes_on_the_results": {"doubts": ["The lone adatom lies 1.4 Å below the slab's highest atom but H, and so in the surface or a hollow of it.", "Under the flat cluster of 2, a slab atom over 4.5 Å away moved by 0.5 Å, so its energy may include a change of the surface itself.", "An atom of the flat cluster of 2 lies 1.4 Å below the slab's highest atom but H, and so in the surface or a hollow of it.", "An atom of the heaped cluster of 2 lies 1.4 Å below the slab's highest atom but H, and so in the surface or a hollow of it.", "Under the heaped cluster, a slab atom over 4.5 Å away moved by 0.9 Å, so its energy may include a change of the surface itself.", "An atom of the heaped cluster lies 1.2 Å below the slab's highest atom but H, and so in the surface or a hollow of it."]}, "run_times": ["relaxations with a learned potential, and not DFT, 4 runs (163 atoms): 1 to 18 s each on one shared H100.", "search for a cluster's structures on the learned potential PET-MAD-S v1.6.0 (163 atoms): 1,131 s on 8 vCPUs (Intel Xeon).", "search for a cluster's structures on the learned potential PET-OMat-S v1.0.0 (163 atoms): 1,581 s on 8 vCPUs (AMD EPYC).", "r²SCAN+rVV10 points of a first look at a cluster, in the DFT code, 7 runs (163 atoms): 12 to 14 s each on one H100.", "r²SCAN+rVV10 points of a first look at a cluster (first steps chosen on PET-MAD-S v1.6.0, corrected to them), in the DFT code, 10 runs (163 atoms): 22 to 36 s each on one H100.", "r²SCAN+rVV10 points of a first look at a cluster (first steps chosen on PET-OMat-S v1.0.0, corrected to them), in the DFT code, 12 runs (163 atoms): 19 to 29 s each on one H100.", "r²SCAN+rVV10 points that relax a cluster, in the DFT code, 6 runs (163 atoms): 14 to 46 s each on one H100.", "r²SCAN+rVV10 points that relax a cluster (first steps chosen on PET-MAD-S v1.6.0, corrected to them), in the DFT code, 2 runs (163 atoms): 46 to 53 s each on one H100.", "r²SCAN+rVV10 points that relax a cluster, with the search for lower states, in the DFT code (163 atoms): 35 s on one H100.", "r²SCAN+rVV10 points that relax a cluster, with the search for lower states (first steps chosen on PET-MAD-S v1.6.0, corrected to them), in the DFT code (163 atoms): 48 s on one H100.", "search for a cluster's structures at the lone adatom's depth, on the learned potential PET-MAD-S v1.6.0, 2 runs (163 atoms): 566 to 614 s each on 16 vCPUs (AMD EPYC, Intel Xeon).", "search for a cluster's structures at the lone adatom's depth, on the learned potential PET-OMat-S v1.0.0, 2 runs (163 atoms): 457 to 607 s each on 16 vCPUs (AMD EPYC).", "PBEsol points that relax a cluster, with the search for lower states, in the DFT code (163 atoms): 34 s on one H100.", "rev-vdW-DF2 points that relax a cluster, with the search for lower states, in the DFT code (163 atoms): 41 s on one H100.", "r²SCAN+rVV10 single points of a cluster lifted off its slab, with the search for lower states, in the DFT code, 2 runs (3 atoms): 13 to 14 s each on one H100.", "PBEsol points that relax a cluster, with the search for lower states (first steps chosen on PET-MAD-S v1.6.0, corrected to them), in the DFT code (163 atoms): 84 s on one H100.", "rev-vdW-DF2 points that relax a cluster, with the search for lower states (first steps chosen on PET-MAD-S v1.6.0, corrected to them), in the DFT code (163 atoms): 66 s on one H100."]}